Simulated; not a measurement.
{"formula": "Ca2Nb2O7", "space_group": "Cmc2_1", "property": "Raman spectrum", "method": {"name": "harmonic modes at Γ, from force constants, Born charges and Raman tensors by perturbation theory in r²SCAN, with Placzek's formula for a powder's areas at 532 nm and 300 K, off resonance", "program": "The DFT code, with our own scripts for the modes, their symmetries and their areas", "known_error": "In our tests on 40 insulators, half of 110 measured Raman lines were met within 1.4%, and nine in ten within 7%; the line of largest area was the one that is measured strongest in 8 of 10 crystals (whose spectra we took from memory), and no efficiency was set against a measured one."}, "notes": ["Strongest means of largest area. Widths aren't calculated, and a narrow line may stand taller.", "Only a few kinds of bond are examined in naming a mode's motion, so it may also stretch others.", "Stability away from Γ wasn't calculated.", "The remaining notes are on the crystal's structure and ground state.", "In a wide-gap oxide of Ti, V, Nb, Ta, Mo or W, the gap in r²SCAN is typically 0 to 15% below the measured edge of absorption, by our tests."], "values": {"lines_allowed_by_symmetry": 63, "strongest_line_cm-1": 226, "strongest_line_percent_of_area": 11, "strongest_line_efficiency_1e-9_per_cm_per_sr": 210, "total_efficiency_1e-9_per_cm_per_sr": 2000, "lines": [{"frequency_cm-1": 56, "symmetry": "B2", "area_percent_of_strongest": 15, "kinetic_energy_and_motion": "Nb 49%, O 32%, Ca 19%"}, {"frequency_cm-1": 77, "symmetry": "A2", "area_percent_of_strongest": 59, "kinetic_energy_and_motion": "Nb 80%"}, {"frequency_cm-1": 79, "symmetry": "A1", "area_percent_of_strongest": 46, "kinetic_energy_and_motion": "Ca 44%, O 30%, Nb 26%"}, {"frequency_cm-1": 84, "symmetry": "B1", "area_percent_of_strongest": 4, "kinetic_energy_and_motion": "Nb 67%, Ca 18%, O 15%"}, {"frequency_cm-1": 92, "symmetry": "B2", "area_percent_of_strongest": 6, "kinetic_energy_and_motion": "Ca 61%, Nb 23%, O 16%"}, {"frequency_cm-1": 104, "symmetry": "A1", "area_percent_of_strongest": 42, "kinetic_energy_and_motion": "Ca 57%, Nb 29%"}, {"frequency_cm-1": 112, "symmetry": "A2", "area_percent_of_strongest": 4, "kinetic_energy_and_motion": "Nb 83%"}, {"frequency_cm-1": 123, "symmetry": "A1", "area_percent_of_strongest": 17, "kinetic_energy_and_motion": "Ca 66%, Nb 18%, O 16%"}, {"frequency_cm-1": 132, "symmetry": "B1", "area_percent_of_strongest": 2, "kinetic_energy_and_motion": "Ca 55%, Nb 36%"}, {"frequency_cm-1": 139, "symmetry": "B2", "area_percent_of_strongest": 2, "kinetic_energy_and_motion": "Nb 42%, Ca 29%, O 29%"}, {"frequency_cm-1": 143, "symmetry": "A1", "area_percent_of_strongest": 5, "kinetic_energy_and_motion": "O 47%, Nb 44%"}, {"frequency_cm-1": 150, "symmetry": "A2", "area_percent_of_strongest": "<1", "kinetic_energy_and_motion": "Ca 70%, O 25%"}, {"frequency_cm-1": 154, "symmetry": "A1", "area_percent_of_strongest": 8, "kinetic_energy_and_motion": "Ca 50%, O 32%, Nb 19%"}, {"frequency_cm-1": 162, "symmetry": "B2", "area_percent_of_strongest": 2, "kinetic_energy_and_motion": "Ca 68%, O 30%"}, {"frequency_cm-1": 169, "symmetry": "A2", "area_percent_of_strongest": "<1", "kinetic_energy_and_motion": "Ca 89%"}, {"frequency_cm-1": 176, "symmetry": "B1", "area_percent_of_strongest": 4, "kinetic_energy_and_motion": "Ca 71%, O 20%"}, {"frequency_cm-1": 177, "symmetry": "B2", "area_percent_of_strongest": 1, "kinetic_energy_and_motion": "Ca 70%, O 19%"}, {"frequency_cm-1": 186, "symmetry": "B2", "area_percent_of_strongest": 6, "kinetic_energy_and_motion": "O 41%, Nb 34%, Ca 24%"}, {"frequency_cm-1": 188, "symmetry": "A1", "area_percent_of_strongest": 5, "kinetic_energy_and_motion": "O 42%, Ca 33%, Nb 25%"}, {"frequency_cm-1": 193, "symmetry": "A1", "area_percent_of_strongest": 42, "kinetic_energy_and_motion": "O 46%, Ca 42%"}, {"frequency_cm-1": 211, "symmetry": "B2", "area_percent_of_strongest": 4, "kinetic_energy_and_motion": "O 52%, Ca 34%"}, {"frequency_cm-1": 214, "symmetry": "A1", "area_percent_of_strongest": 15, "kinetic_energy_and_motion": "O 75%, Nb 16%"}, {"frequency_cm-1": 224, "symmetry": "B1", "area_percent_of_strongest": 11, "kinetic_energy_and_motion": "O 69%, Nb 27%"}, {"frequency_cm-1": 226, "symmetry": "A2", "area_percent_of_strongest": 100, "kinetic_energy_and_motion": "O 78%, Nb 19%"}, {"frequency_cm-1": 235, "symmetry": "B1", "area_percent_of_strongest": 3, "kinetic_energy_and_motion": "O 89%"}, {"frequency_cm-1": 238, "symmetry": "B2", "area_percent_of_strongest": 1, "kinetic_energy_and_motion": "O 84%"}, {"frequency_cm-1": 256, "symmetry": "A2", "area_percent_of_strongest": "<1", "kinetic_energy_and_motion": "O 93%"}, {"frequency_cm-1": 257, "symmetry": "B2", "area_percent_of_strongest": 7, "kinetic_energy_and_motion": "O 78%"}, {"frequency_cm-1": 257, "symmetry": "A1", "area_percent_of_strongest": 4, "kinetic_energy_and_motion": "O 62%, Ca 35%"}, {"frequency_cm-1": 278, "symmetry": "B1", "area_percent_of_strongest": 15, "kinetic_energy_and_motion": "O 86%"}, {"frequency_cm-1": 292, "symmetry": "A2", "area_percent_of_strongest": 7, "kinetic_energy_and_motion": "O 85%"}, {"frequency_cm-1": 294, "symmetry": "A1", "area_percent_of_strongest": 26, "kinetic_energy_and_motion": "O 73%, Nb 19%"}, {"frequency_cm-1": 302, "symmetry": "A1", "area_percent_of_strongest": 49, "kinetic_energy_and_motion": "O 81%"}, {"frequency_cm-1": 306, "symmetry": "B2", "area_percent_of_strongest": 10, "kinetic_energy_and_motion": "O 65%, Nb 21%"}, {"frequency_cm-1": 311, "symmetry": "B2", "area_percent_of_strongest": 7, "kinetic_energy_and_motion": "O 82%"}, {"frequency_cm-1": 315, "symmetry": "B1", "area_percent_of_strongest": 16, "kinetic_energy_and_motion": "O 90%"}, {"frequency_cm-1": 321, "symmetry": "A2", "area_percent_of_strongest": 23, "kinetic_energy_and_motion": "O 97%"}, {"frequency_cm-1": 332, "symmetry": "A1", "area_percent_of_strongest": 16, "kinetic_energy_and_motion": "O 84%"}, {"frequency_cm-1": 345, "symmetry": "A1", "area_percent_of_strongest": 23, "kinetic_energy_and_motion": "O 81%, Nb 15%"}, {"frequency_cm-1": 361, "symmetry": "B2", "area_percent_of_strongest": 6, "kinetic_energy_and_motion": "O 66%, Nb 29%"}, {"frequency_cm-1": 369, "symmetry": "A2", "area_percent_of_strongest": "<1", "kinetic_energy_and_motion": "O 97%"}, {"frequency_cm-1": 373, "symmetry": "B1", "area_percent_of_strongest": "<1", "kinetic_energy_and_motion": "O 95%"}, {"frequency_cm-1": 383, "symmetry": "A1", "area_percent_of_strongest": 5, "kinetic_energy_and_motion": "O 61%, Nb 30%"}, {"frequency_cm-1": 385, "symmetry": "B2", "area_percent_of_strongest": 1, "kinetic_energy_and_motion": "O 80%"}, {"frequency_cm-1": 412, "symmetry": "B2", "area_percent_of_strongest": 2, "kinetic_energy_and_motion": "O 62%, Nb 30%"}, {"frequency_cm-1": 425, "symmetry": "A1", "area_percent_of_strongest": 5, "kinetic_energy_and_motion": "O 95%"}, {"frequency_cm-1": 440, "symmetry": "B2", "area_percent_of_strongest": 7, "kinetic_energy_and_motion": "O 91%"}, {"frequency_cm-1": 456, "symmetry": "A1", "area_percent_of_strongest": 4, "kinetic_energy_and_motion": "O 83%, Nb 16%"}, {"frequency_cm-1": 477, "symmetry": "B2", "area_percent_of_strongest": 3, "kinetic_energy_and_motion": "O 89%"}, {"frequency_cm-1": 550, "symmetry": "B2", "area_percent_of_strongest": 2, "kinetic_energy_and_motion": "O 95%; stretches Nb–O"}, {"frequency_cm-1": 553, "symmetry": "A2", "area_percent_of_strongest": 5, "kinetic_energy_and_motion": "O 99%; stretches Nb–O"}, {"frequency_cm-1": 554, "symmetry": "B1", "area_percent_of_strongest": 6, "kinetic_energy_and_motion": "O 99%; stretches Nb–O"}, {"frequency_cm-1": 589, "symmetry": "A1", "area_percent_of_strongest": 23, "kinetic_energy_and_motion": "O 91%; stretches Nb–O"}, {"frequency_cm-1": 589, "symmetry": "A2", "area_percent_of_strongest": 20, "kinetic_energy_and_motion": "O 98%; stretches Nb–O"}, {"frequency_cm-1": 614, "symmetry": "B1", "area_percent_of_strongest": 10, "kinetic_energy_and_motion": "O 98%; stretches Nb–O"}, {"frequency_cm-1": 633, "symmetry": "A1", "area_percent_of_strongest": 61, "kinetic_energy_and_motion": "O 89%; stretches Nb–O"}, {"frequency_cm-1": 651, "symmetry": "A1", "area_percent_of_strongest": 13, "kinetic_energy_and_motion": "O 92%; stretches Nb–O"}, {"frequency_cm-1": 690, "symmetry": "B2", "area_percent_of_strongest": 8, "kinetic_energy_and_motion": "O 89%; stretches Nb–O"}, {"frequency_cm-1": 705, "symmetry": "B2", "area_percent_of_strongest": 20, "kinetic_energy_and_motion": "O 87%; stretches Nb–O"}, {"frequency_cm-1": 805, "symmetry": "B2", "area_percent_of_strongest": 8, "kinetic_energy_and_motion": "O 92%; stretches Nb–O"}, {"frequency_cm-1": 833, "symmetry": "A1", "area_percent_of_strongest": 46, "kinetic_energy_and_motion": "O 89%; stretches Nb–O"}, {"frequency_cm-1": 874, "symmetry": "B2", "area_percent_of_strongest": 11, "kinetic_energy_and_motion": "O 92%; stretches Nb–O"}, {"frequency_cm-1": 887, "symmetry": "A1", "area_percent_of_strongest": 61, "kinetic_energy_and_motion": "O 89%; stretches Nb–O"}], "optical_modes_by_where_symmetry_allows_them": {"Raman": "11A2", "Raman and infrared": "21A1 + 10B1 + 21B2"}, "mean_electronic_permittivity": 4.38}, "structure": {"cell": {"a": 3.879, "b": 26.363, "c": 5.594}, "sites": [["Ca", "4a", 0, 0.0505, 0], ["Ca", "4a", 0, 0.2127, 0.4448], ["Nb", "4a", 0, 0.3388, 0.4875], ["Nb", "4a", 0, 0.4415, 0.0109], ["O", "4a", 0, 0.0452, 0.5534], ["O", "4a", 0, 0.1485, 0.0271], ["O", "4a", 0, 0.2829, 0.6988], ["O", "4a", 0, 0.3007, 0.2139], ["O", "4a", 0, 0.3839, 0.8358], ["O", "4a", 0, 0.4111, 0.339], ["O", "4a", 0, 0.4858, 0.735]], "relaxed_in": "r²SCAN", "starting_structure": "a guess, made by putting other elements into another crystal's structure, and relaxing or resizing it with learned potentials"}, "ground_state": {"method": "r²SCAN", "program": "dft", "energy_above_hull_meV_per_atom": 22, "magnetic_order": "none"}, "notes_on_the_results": {"notes": ["In the vibration at 226 cm⁻¹, with the largest move of an atom taken as 0.1 Å, the first-order changes of length include −0.04 to +0.04 Å for Nb–O (1.81 to 2.08 Å long, and changing most at 1.98) and −0.02 to +0.02 Å for Ca–O (2.33 to 2.66 Å long, and changing most at 2.53).", "For the three strongest lines, the sites with at least 15% of the kinetic energy are: O5 (67%) and Nb2 (16%) in the A2 line at 226 cm⁻¹; O7 (45%) and O3 (21%) in the A1 line at 633 cm⁻¹; O5 (75%) in the A1 line at 887 cm⁻¹. An element's sites are numbered in the structure's order.", "Polar modes are given at their transverse frequencies, with only the Raman area that is scattered within about 15 cm⁻¹ of those. Their longitudinal and oblique waves scatter at other frequencies, up to 900 cm⁻¹, and are left out of the lines, the total and the shares.", "The remaining notes are on the crystal's structure and ground state.", "The crystal lies 22 meV per atom above another structure of this formula, in space group Pna2_1."]}, "run_times": {"this_property": ["r²SCAN DFPT Γ-point phonons, permittivity and Born charges with their ground state (22 atoms, 40 k-points, further k-points of its own for the field's response): 76 s on 16 vCPUs (AMD EPYC).", "r²SCAN DFPT Γ-point phonons with their ground state (22 atoms, 160 k-points): 2.4 min on 16 vCPUs (AMD EPYC).", "r²SCAN DFPT Raman tensors and χ⁽²⁾ with their ground state (22 atoms, 15 k-points, 300-point k-mesh for the density and further k-points of its own for the field's response): 2.4 min on 16 vCPUs (AMD EPYC).", "Together these used 97 vCPU-minutes."]}}